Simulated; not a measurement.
{"material": "amorphous Si₈₈Al₁₂ oxynitride with 19% N", "family": "silicate, aluminate and oxynitride glasses", "design": {"Al": 12, "Mg": 0, "Sr": 0, "La": 0, "Y": 0, "Sc": 0, "Ta": 0, "Ti": 0, "nitrogen": 19}, "nominal_atomic_percent": {"Si": 31.75, "Al": 4.33, "O": 51.78, "N": 12.14}, "method": "One small cell of this glass, which a learned potential quenched from the melt. r²SCAN in the DFT code relaxed the atoms without spin, in a cell whose volume the potential had set, and HSE06 was run on the result. A gap lies between a cell's highest filled and lowest empty levels at Γ, so tail and defect states count. The formation energy is from the elements' crystals and O₂ and N₂ molecules, with no correction. The quench is many orders of magnitude faster than any real melt's, and the glass has no hydrogen or pores, so a deposited film may be denser or lighter. This composition may crystallise, unmix or lose nitrogen when it is really melted.", "check_against_measurements": "None of these values has been checked against measurements.", "atoms_in_the_cell": {"Al": 4, "N": 10, "O": 41, "Si": 25}, "shows_crystalline_order": false, "formation_energy_ev_per_atom": -2.467, "r2scan_gap_ev": 4.28, "hse06_gap_ev": 5.303, "relaxation": {"converged": true, "steps": 6, "energy_change_ev": -0.119, "largest_force_left_ev_per_angstrom": 0.044}, "structure_from_the_learned_potential": {"cubic_cell_side_angstrom": 10.259, "positions_angstrom": {"Al": [[3.539, 7.952, 2.958], [3.378, 2.577, 0.03], [3.198, 5.363, 9.337], [4.852, 0.531, 8.461]], "N": [[9.489, 5.169, 4.944], [8.905, 8.973, 6.985], [0.996, 10.116, 0.253], [8.753, 3.218, 6.09], [9.738, 9.284, 1.951], [1.435, 6.337, 4.127], [6.889, 7.887, 5.246], [8.067, 2.921, 3.459], [6.463, 1.94, 5.572], [9.347, 6.523, 2.523]], "O": [[3.267, 1.98, 1.661], [1.095, 10.065, 7.853], [3.428, 5.936, 2.573], [1.224, 8.006, 6.163], [9.468, 5.857, 10.203], [9.749, 5.25, 7.645], [2.459, 3.665, 3.584], [4.998, 2.13, 9.564], [6.849, 3.022, 8.076], [1.176, 7.355, 1.012], [6.39, 9.944, 8.294], [9.326, 8.074, 4.352], [3.574, 7.807, 4.694], [6.787, 1.072, 2.611], [4.112, 1.599, 4.218], [8.428, 1.142, 7.611], [6.43, 6.294, 7.471], [1.331, 3.797, 6.391], [9.057, 1.541, 1.165], [2.911, 5.861, 6.347], [4.058, 3.51, 5.842], [7.052, 3.001, 0.653], [2.099, 1.953, 9.304], [8.13, 0.07, 4.659], [0.244, 7.642, 8.552], [6.834, 5.057, 5.091], [4.263, 6.667, 9.041], [6.013, 4.825, 9.538], [8.63, 9.814, 9.684], [2.253, 9.035, 2.591], [4.314, 1.098, 6.92], [1.017, 4.893, 1.84], [6.545, 7.366, 10.048], [1.529, 5.526, 9.321], [4.762, 8.187, 1.796], [5.917, 5.883, 1.806], [3.396, 4.071, 8.209], [3.755, 4.408, 0.54], [4.902, 3.686, 2.774], [7.262, 8.219, 2.216], [3.473, 10.022, 9.185]], "Si": [[4.612, 4.97, 1.868], [2.354, 7.073, 5.418], [8.005, 9.949, 8.187], [7.307, 1.402, 4.155], [10.005, 6.478, 4.088], [8.786, 8.121, 2.634], [6.667, 6.457, 5.905], [1.132, 8.933, 1.476], [1.953, 0.337, 9.176], [7.756, 2.221, 1.884], [5.827, 6.347, 8.996], [4.721, 2.014, 5.69], [2.897, 4.254, 6.7], [6.246, 3.245, 9.535], [3.649, 2.622, 3.063], [7.601, 2.287, 6.865], [9.586, 0.105, 0.617], [2.032, 5.126, 3.076], [0.121, 6.124, 1.249], [8.192, 8.874, 5.425], [8.157, 4.093, 4.707], [0.344, 8.716, 7.361], [0.122, 6.078, 8.86], [10.039, 4.303, 6.364], [6.109, 7.47, 1.366]]}}, "structure_relaxed_by_dft": {"cubic_cell_side_angstrom": 10.259, "positions_angstrom": {"Al": [[3.544, 7.977, 2.965], [3.374, 2.534, 0.08], [3.199, 5.324, 9.323], [4.859, 0.508, 8.449]], "N": [[9.462, 5.182, 4.922], [8.937, 8.981, 6.987], [1.021, 10.114, 0.255], [8.733, 3.264, 6.107], [9.729, 9.268, 1.911], [1.43, 6.338, 4.137], [6.878, 7.899, 5.316], [8.036, 2.919, 3.471], [6.457, 1.957, 5.567], [9.356, 6.536, 2.498]], "O": [[3.246, 1.926, 1.699], [1.131, 10.072, 7.856], [3.419, 5.934, 2.579], [1.24, 8.027, 6.15], [9.474, 5.861, 10.176], [9.753, 5.315, 7.598], [2.45, 3.659, 3.579], [4.988, 2.114, 9.592], [6.826, 2.997, 8.083], [1.172, 7.353, 0.98], [6.421, 9.965, 8.257], [9.291, 8.07, 4.325], [3.598, 7.804, 4.695], [6.817, 1.042, 2.617], [4.119, 1.579, 4.229], [8.469, 1.16, 7.581], [6.394, 6.274, 7.498], [1.329, 3.833, 6.371], [9.082, 1.545, 1.186], [2.912, 5.89, 6.364], [4.044, 3.532, 5.804], [7.057, 2.973, 0.662], [2.118, 1.946, 9.314], [8.097, 0.068, 4.677], [0.312, 7.651, 8.555], [6.812, 5.071, 5.11], [4.249, 6.654, 9.09], [5.991, 4.801, 9.572], [8.661, 9.863, 9.658], [2.227, 9.014, 2.608], [4.309, 1.135, 6.935], [1.007, 4.894, 1.846], [6.539, 7.361, 10.045], [1.527, 5.48, 9.317], [4.745, 8.208, 1.767], [5.883, 5.879, 1.788], [3.419, 4.063, 8.177], [3.73, 4.372, 0.548], [4.884, 3.67, 2.776], [7.242, 8.199, 2.22], [3.492, 9.999, 9.191]], "Si": [[4.584, 4.956, 1.869], [2.359, 7.088, 5.411], [8.033, 9.98, 8.169], [7.298, 1.409, 4.157], [10.0, 6.481, 4.066], [8.775, 8.127, 2.604], [6.7, 6.45, 5.949], [1.135, 8.923, 1.466], [1.986, 0.339, 9.178], [7.768, 2.206, 1.889], [5.805, 6.318, 9.022], [4.71, 2.034, 5.699], [2.9, 4.274, 6.683], [6.233, 3.216, 9.546], [3.638, 2.606, 3.076], [7.604, 2.296, 6.868], [9.615, 0.119, 0.607], [2.027, 5.127, 3.081], [0.131, 6.121, 1.223], [8.198, 8.875, 5.443], [8.133, 4.101, 4.714], [0.376, 8.732, 7.363], [0.149, 6.083, 8.849], [10.042, 4.334, 6.345], [6.085, 7.466, 1.358]]}}, "run_times": ["a learned potential's quench at 7 K/ps in LAMMPS, 4 melts to a run, 4 runs (399 to 402 atoms): 4,219 to 6,765 s each on 4 vCPUs (AMD EPYC).", "a learned potential's quench of 6 small cells in LAMMPS (80 atoms): 393 s on 4 vCPUs (AMD EPYC).", "r²SCAN relaxation, 6 runs (78 to 80 atoms): 20 to 34 s each on 16 vCPUs (Intel Xeon).", "r²SCAN single point, 6 runs (78 to 80 atoms): 6 to 9 s each on 16 vCPUs (Intel Xeon).", "HSE06 single point, 6 runs (78 to 80 atoms): 15 to 27 s each on 16 vCPUs (Intel Xeon)."]}